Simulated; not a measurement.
{"series": "Sn at the Σ5 (210)[001] symmetric tilt boundary of fcc metals", "what_changes": "the host", "about": "These values are gathered from the members' own records, and the series may have further members that aren't given here. A pair of members is compared in the methods that have both. The methods disagree on it if two put it in opposite orders, each by more than any stated margin, and it's otherwise too close to tell if one is within that margin. Signs are counted likewise. A percentage is null where the mean size is within the margin. Agreement between methods doesn't show that they're right.", "quantities": [{"quantity": "segregation energy, in eV: the guest's lowest form at the boundary less its lowest in the bulk, so negative where it's bound", "methods_and_checks": [{"for": ["Ni"], "about": "In our tests on 14 cases in metals, twice the area moved the lowest segregation energy by 0.04 eV on average (6% of the mean size, and at most 0.20 eV), and the change in the work of separation by 0.05 eV on average (5% of the mean size, and at most 0.39 eV). Harder searches on other potentials found a form over 0.05 eV lower, in the bulk or at the boundary, in none of 40 random cases, and on the faces in 1 of 40. This sort missed its lab check, of segregation energies in metals. Differences between guests' enthalpies in one metal were off by 0.43 eV, or 139% of their measured size. The median of three of our higher-energy boundaries stood for a polycrystal. Ours is the lowest site's energy at 0 K, while a measurement is made hot, and averages over many sites."}, {"for": ["Rh", "Ir"], "about": "r²SCAN relaxations, from a learned potential's search, with the other methods as single points on those structures, scaled to their own lattices. They're at 0 K, with one guest in a small periodic cell. In our tests on 14 cases in metals, twice the area moved the lowest segregation energy by 0.04 eV on average (6% of the mean size, and at most 0.20 eV), and the change in the work of separation by 0.05 eV on average (5% of the mean size, and at most 0.39 eV). Harder searches on other potentials found a form over 0.05 eV lower, in the bulk or at the boundary, in none of 40 random cases, and on the faces in 1 of 40. This sort missed its lab check, of segregation energies in metals. Differences between guests' enthalpies in one metal were off by 0.43 eV, or 139% of their measured size. The median of three of our higher-energy boundaries stood for a polycrystal. Ours is the lowest site's energy at 0 K, while a measurement is made hot, and averages over many sites."}], "members": [{"member": "Ni"}, {"member": "Rh", "r²SCAN": -0.6, "PBEsol": -0.69, "RPBE": -0.59}, {"member": "Ir", "r²SCAN": -1.01, "PBEsol": -1.1, "RPBE": -1.03}]}, {"quantity": "change in the ideal work of separation, in eV for each guest, when the boundary is parted into two free faces, with the guest in its lowest form on or just under either face", "methods_and_checks": [{"for": ["Ni"], "about": "In our tests on 14 cases in metals, twice the area moved the lowest segregation energy by 0.04 eV on average (6% of the mean size, and at most 0.20 eV), and the change in the work of separation by 0.05 eV on average (5% of the mean size, and at most 0.39 eV). Harder searches on other potentials found a form over 0.05 eV lower, in the bulk or at the boundary, in none of 40 random cases, and on the faces in 1 of 40. This sort passed its lab check, of the sign of a guest's effect on cohesion in metals. Most of those measurements are loose, and the size of the change is unchecked."}, {"for": ["Rh", "Ir"], "about": "r²SCAN relaxations, from a learned potential's search, with the other methods as single points on those structures, scaled to their own lattices. They're at 0 K, with one guest in a small periodic cell. In our tests on 14 cases in metals, twice the area moved the lowest segregation energy by 0.04 eV on average (6% of the mean size, and at most 0.20 eV), and the change in the work of separation by 0.05 eV on average (5% of the mean size, and at most 0.39 eV). Harder searches on other potentials found a form over 0.05 eV lower, in the bulk or at the boundary, in none of 40 random cases, and on the faces in 1 of 40. This sort passed its lab check, of the sign of a guest's effect on cohesion in metals. Most of those measurements are loose, and the size of the change is unchecked."}], "members": [{"member": "Ni"}, {"member": "Rh", "note": "In r²SCAN, on the faces, the cell without the guest is magnetic, which may be an artefact.", "r²SCAN": -1.28, "PBEsol": -1.35, "RPBE": -1.13}, {"member": "Ir", "note": "So its faces are metastable, and the value of a guest that disturbs them is unsure by up to about 0.5 eV.", "r²SCAN": -2.17, "PBEsol": -2.25, "RPBE": -2.0}]}]}